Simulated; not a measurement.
{"formula": "InZr5S8", "space_group": "Cm", "property": "Bader charges", "method": {"name": "r²SCAN, with Bader's analysis of the density", "program": "our DFT code", "known_error": "In our tests on over 100 crystals, our DFT code's and VASP's mean charges of an element differed by 0.01 e in the median, and by about 0.3 e at most, in perchlorates, where our DFT code's match a calculation with all the electrons."}, "notes": ["Sites are numbered by element in the order of the structure's list, and are given only where an element's atoms differ by 0.05 e or more.", "A Bader charge is not an oxidation state: in a salt it's usually smaller, and in an alloy it also counts how the atoms share the space.", "Our own script averages the atoms' charges, and gives any maximum of the density on a bond between two like atoms of a non-metal or metalloid to those atoms.", "Electrons between the atoms, as in an electride, count as an atom's unless the density has a maximum there."], "structure": {"cell": {"a": 18.735, "b": 3.614, "c": 9.507, "beta": 103.9}, "sites": [["In", "2a", 0, 0, 0], ["Zr", "2a", 0.1343, 0, 0.434], ["Zr", "2a", 0.173, 0, 0.7881], ["Zr", "2a", 0.4666, 0, 0.4432], ["Zr", "2a", 0.7622, 0, 0.0915], ["Zr", "2a", 0.7996, 0, 0.4471], ["S", "2a", 0.0434, 0, 0.6054], ["S", "2a", 0.2253, 0, 0.2669], ["S", "2a", 0.3039, 0, 0.9414], ["S", "2a", 0.3757, 0, 0.6062], ["S", "2a", 0.5553, 0, 0.2698], ["S", "2a", 0.6285, 0, 0.9419], ["S", "2a", 0.7069, 0, 0.612], ["S", "2a", 0.8911, 0, 0.2773]], "relaxed_in": "r²SCAN", "starting_structure": "a guess, made by putting other elements into another crystal's structure, and relaxing or resizing it with learned potentials"}, "values": {"mean_charges_e": {"In": 0.72, "Zr": 1.91, "S": -1.28}, "charges_of_unlike_sites_e": {"Zr1": 1.84, "Zr2": 1.9, "Zr3": 2.01, "Zr4": 1.92, "Zr5": 1.89, "S1": -1.28, "S2": -1.42, "S3": -1.19, "S4": -1.17, "S5": -1.26, "S6": -1.26, "S7": -1.42, "S8": -1.28}, "mean_basin_volumes_Å3": {"In": 32.5, "Zr": 13.3, "S": 26.7}}, "ground_state": {"method": "r²SCAN", "program": "our DFT code", "energy_above_hull_meV_per_atom": 55, "magnetic_order": "none"}, "run_times": {"this_property": ["Our DFT code, r²SCAN single point with Bader charges (14 atoms, 360 k-points): 26 s on 16 vCPUs (AMD EPYC)."]}}